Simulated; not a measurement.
{"reaction": "Co(Me-amd)2 + N2H4 → Co(Me-amd)(NH2NH) + HMe-amd", "what": "Protolysis in the gas: the NH2NH of N2H4 takes the place of Me-amd on Co, and that leaves with its H.", "abbreviations": {"HMe-amd": "N,N'-dimethylacetamidine, C4H10N2", "Me-amd": "N,N'-dimethylacetamidinate, C4H9N2"}, "about": "One reaction of two uncharged molecules in the gas. The first is a precursor for atomic layer or chemical vapour deposition, a fragment of one or the product of its earlier exchanges, and the other a co-reactant, etchant, by-product or radical that it may meet. Such reactions run where doses overlap, and are only analogues of those on a surface. The reaction was listed by rule, so the same pair may react faster in another way, and its molecules may never have been made. Each is taken as a monomer, though some, such as BH3 and many of Al's, dimerise. Formulas show which atoms are joined, and no multiple bonds.", "method": {"program": "PySCF 2.15.1, in Gaussian basis sets with density fitting. Elements beyond Kr have scalar-relativistic core potentials, and lighter ones no relativity.", "search": "The learned potential OrbMol-v2 searched each molecule's shapes, conformers and spins. It sought the path from random guesses with the bonds half made, and by drawing the free molecules together, and followed each saddle down on both sides. Isomers of one complex are taken to interconvert freely.", "structures": "The lowest few forms of each molecule and the lowest path's saddles were relaxed in ωB97X-D3(BJ), in def2-TZVP with def2-SVP on C and H. So were that path's intermediates, and the reactants' complex and the deepest one where the potential binds them by over 34 kJ/mol, in one whole spin. That functional also gave the harmonic vibrations (by finite differences), the dipoles, the Mayer bond orders and the Hirshfeld charges, whose free atoms are spherical, spin-restricted Hartree–Fock ones.", "energies": "Single points on those structures in def2-TZVPD, with no counterpoise correction. ωB97M-V is the main method, and each molecule has the spin that is lowest in it. Open shells are unrestricted, and so is a singlet saddle, pair's complex or molecule with a partly filled d shell, where ωB97X-D3(BJ) finds that lower. Those states were tested for stability only in that functional, from which the others start. The d⁰ molecules of Cr, Ru and Os were tested too, unless a doubt says otherwise, but are taken as open shells only where all four functionals prefer that by 8 kJ/mol or more, since exact exchange favours it. Other singlet molecules are restricted and untested. r²SCAN has no exact exchange, and usually puts barriers too low. Spin–orbit coupling is left out, but for the levels of free O, OH and halogen atoms, which are from separate first-order PBE0 runs in our DFT code.", "thermal_terms": "Ideal gases at 1 bar, of rigid rotors with unscaled harmonic vibrations, each in one conformer. The entropy of modes under about 100 cm⁻¹ is damped by Grimme's formula. All the methods share these terms.", "rates": "Transition-state theory from the free reactants over each saddle, with Eckart's tunnelling. That is in series with their meeting, as hard spheres 5 Å across, and with the products' parting, by detailed balance with such a meeting (or for a single product, with its falling apart at kT/h). They're forward rates, in the limit of high pressure, with any complex in a steady state. An error of 10 kJ/mol changes one eightfold at 300 °C. The shared entropies' error can be tenfold too, and isn't in the spread."}, "known_errors": ["Against measurements on small molecules, ωB97M-V missed three of our five marks. Its reaction enthalpies are off by 7 kJ/mol on average (8%) in 27 cases with no transition metal, which passed, and by 20 (24%) in 14 with one, which missed. Its 16 rates of abstraction are off threefold on average, which passed. Its 12 other rates are off twentyfold, and their changes between like cases by 106%, which missed. The worst are its only two of transition metals: Ti(NMe2)4 with NH3 is ten million times too slow, for no known reason, and Fe(CO)4 with H2, which changes spin, 20,000 times too fast. Its 20 activation energies are off by 7 kJ/mol (42%), which missed. In that order CCSD(T), which lacks that Ti case, is off by 6%, 16%, elevenfold, eightfold and 21%. Four more cases have no calculated rate. Nearly all the rates are of silanes and germanes, and none is of Mo, W, Ru, Rh or Ir, nor of an exchange between centres, a silylation, an addition to an oxo or a transfer of O.", "In 47 random cases with a rate, most of them small, a separate search from other random starts gave one over ten times higher in 1 (2%), by 300,000 times, and over ten times lower in 2.", "DFT refines only the potential's lowest saddle for a stage, unless that fails. "], "molecules": {"Co(Me-amd)2": {"spin": "quartet", "other_spins_over_it_kJ_mol": {"doublet": {"ωB97M-V": 30.2, "PW6B95-D3(BJ)": 22.3, "PBE0-D3(BJ)": 30.6, "r²SCAN-D4": 2.8}}, "reacting_bonds": ["Co–N 2.03 Å, order 0.54; summed over that group's 2 donor atoms, 1.08"], "charges_e": ["Co +0.37"], "dipole_D": 0.03, "symmetry_number": 4}, "N2H4": {"spin": "singlet", "reacting_bonds": ["H–N 1.02 Å, order 0.99"], "dipole_D": 2.04, "symmetry_number": 2}, "Co(Me-amd)(NH2NH)": {"spin": "quartet", "other_spins_over_it_kJ_mol": {"doublet": {"ωB97M-V": 1.7, "PW6B95-D3(BJ)": -4.3, "PBE0-D3(BJ)": 2.8, "r²SCAN-D4": -26.3}}, "reacting_bonds": ["Co–N 1.85 Å, order 0.80; summed over that group's 2 donor atoms, 1.08"], "charges_e": ["Co +0.35"], "dipole_D": 1.72, "symmetry_number": 1}, "HMe-amd": {"spin": "singlet", "reacting_bonds": ["H–N 1.00 Å, order 0.97"], "dipole_D": 2.53, "symmetry_number": 1}}, "reaction_enthalpy_at_298_K_kJ_mol": {"ωB97M-V": 76.1, "PW6B95-D3(BJ)": 75.5, "PBE0-D3(BJ)": 76.6, "r²SCAN-D4": 66.3, "range": "10.3 kJ/mol, 14% of their mean size", "signs": "agree"}, "of_which_zero_point_kJ_mol": 0.3, "reaction_entropy_at_298_K_J_mol_K": 36.1, "ωB97M-V_reaction_free_energy_at_1_bar_kJ_mol": {"100 °C": 62.0, "200 °C": 57.3, "300 °C": 52.5, "400 °C": 47.4}, "paths": [{"whole_spin": "quartet", "tries": 192, "path": "The lowest found. A lower one may exist.", "stages": [{"saddle_between": "the reactants' complex and the products' complex, by descents on the potential, whose saddle is like this one", "imaginary_mode_cm-1": "993i", "enthalpy_over_the_free_reactants_at_298_K_kJ_mol": {"ωB97M-V": -27.3, "PW6B95-D3(BJ)": -21.0, "PBE0-D3(BJ)": -40.8, "r²SCAN-D4": -47.9, "range": "26.9 kJ/mol, 79% of their mean size", "signs": "agree"}, "of_which_zero_point_kJ_mol": -4.3, "entropy_at_298_K_J_mol_K": -162.6, "parting": ["Co–N 2.00 Å, order 0.54; summed over that group's 2 donor atoms, 0.57", "H–N 1.34 Å, order 0.55"], "forming": ["Co–N 1.99 Å, order 0.61; summed over that group's 2 donor atoms, 0.66", "H–N 1.24 Å, order 0.51"], "charge_on_the_first_reactants_atoms_e": 0.05, "spin_on_them": 2.9, "structure_Å": "Co 0.00 0.00 0.00; C 1.72 -1.98 -2.11; H 2.23 -2.45 -1.25; H 1.20 -2.80 -2.66; H 2.51 -1.59 -2.78; N 0.82 -0.97 -1.62; C 0.08 -0.24 -2.45; C 0.12 -0.43 -3.94; H 1.14 -0.28 -4.31; H -0.55 0.26 -4.47; H -0.17 -1.46 -4.20; N -0.69 0.65 -1.82; C -1.59 1.54 -2.51; H -2.08 2.19 -1.77; H -1.08 2.20 -3.24; H -2.40 1.00 -3.06; C 1.93 2.21 0.43; H 1.65 3.26 0.59; H 2.99 2.09 0.71; H 1.85 2.01 -0.65; N 1.05 1.28 1.13; C 0.95 1.34 2.45; C 1.76 2.36 3.21; H 2.83 2.23 3.00; H 1.61 2.29 4.30; H 1.49 3.38 2.89; N 0.15 0.49 3.08; C -0.04 0.48 4.51; H -0.45 1.43 4.90; H 0.88 0.24 5.07; H -0.78 -0.31 4.75; N -0.25 -2.37 1.63; H 0.45 -2.21 2.35; H 0.26 -2.63 0.79; N -0.91 -1.11 1.38; H -1.91 -1.30 1.36; H -0.49 -0.28 2.35"}], "lowest_complexes_found": [{"what": "the reactants' complex", "enthalpy_over_the_free_reactants_at_298_K_kJ_mol": {"ωB97M-V": -51.9, "PW6B95-D3(BJ)": -49.4, "PBE0-D3(BJ)": -53.9, "r²SCAN-D4": -53.4, "range": "4.5 kJ/mol, 9% of their mean size", "signs": "agree"}, "entropy_at_298_K_J_mol_K": -149.6, "parting": ["Co–N 2.10 Å, order 0.43; summed over that group's 2 donor atoms, 0.79", "H–N 1.02 Å, order 0.99"], "forming": ["Co–N 2.15 Å, order 0.36; summed over that group's 2 donor atoms, 0.38", "H–N 2.23 Å, order 0.00"], "charge_on_the_first_reactants_atoms_e": -0.18, "spin_on_them": 2.95}]}], "rates": {"°C": [100, 200, 300, 400], "log10_rate_constant_cm3_per_molecule_and_s": {"ωB97M-V": [-18.2, -15.8, -14.2, -13.2], "PW6B95-D3(BJ)": [-18.1, -15.7, -14.2, -13.3], "PBE0-D3(BJ)": [-18.3, -15.9, -14.3, -13.1], "r²SCAN-D4": [-16.8, -14.7, -13.3, -12.3], "range": [1.5, 1.2, 1.0, 1.0]}, "ωB97M-V_log10_chance_per_collision": [-8.8, -6.5, -4.9, -3.9], "ωB97M-V_limited_at_300_°C_by": "the products' parting, so this is only a ceiling, and the need to line up can make the real rate far lower", "ωB97M-V_tunnelling_factor_at_the_highest_saddle": [1.0, 1.0, 1.0, 1.0]}, "doubts": ["Some of these results are doubtful; see the notes after them."], "notes_on_the_results": {"doubts": ["Co(Me-amd)(NH2NH) is lower as a doublet in PW6B95-D3(BJ) (4 kJ/mol) and r²SCAN-D4 (26 kJ/mol), but every method's values are for the quartet.", "Its highest saddle lies below the free reactants in electronic energy, where transition-state theory overstates the rate. No barrier was sought on the way into the complex before it."]}, "run_times": ["search over shapes, conformers and spins, with the learned potential OrbMol-v2 (31 atoms): 229 s on 16 vCPUs (AMD EPYC).", "ωB97X-D3(BJ) relaxations and vibrations, and single points in four functionals, in PySCF (31 atoms): 16,410 s on 16 vCPUs (AMD EPYC).", "search over shapes, conformers and spins, with the learned potential OrbMol-v2, 3 runs (6 to 21 atoms): 16 to 142 s each on 4 vCPUs (AMD EPYC).", "ωB97X-D3(BJ) relaxations and vibrations, and single points in four functionals, in PySCF (6 atoms): 35 s on 4 vCPUs (AMD EPYC).", "ωB97X-D3(BJ) relaxations and vibrations, and single points in four functionals, in PySCF, 2 runs (16 to 21 atoms): 518 to 13,221 s each on 8 vCPUs (AMD EPYC, Intel Xeon).", "search for a reaction's path, with the learned potential OrbMol-v2, 2 runs (37 atoms): 2,004 to 2,221 s each on 16 vCPUs (AMD EPYC).", "ωB97X-D3(BJ) saddle search and vibrations, and single points in four functionals, in PySCF (37 atoms): 16,236 s on 32 vCPUs (AMD EPYC).", "ωB97X-D3(BJ) relaxation of a complex, its vibrations, and single points in four functionals, in PySCF (37 atoms): 10,521 s on 32 vCPUs (Intel Xeon)."]}